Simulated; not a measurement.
{"formula": "BeS", "space_group": "R3m", "property": "Bader charges", "method": {"name": "r²SCAN, with Bader's analysis of the density", "program": "our DFT code", "known_error": "In our tests on over 100 crystals, our DFT code's and VASP's mean charges of an element differed by 0.01 e in the median, and by about 0.3 e at most, in perchlorates, where our DFT code's match a calculation with all the electrons."}, "notes": ["A Bader charge is not an oxidation state: in a salt it's usually smaller, and in an alloy it also counts how the atoms share the space.", "Our own script averages the atoms' charges, and gives any maximum of the density on a bond between two like atoms of a non-metal or metalloid to those atoms.", "The remaining notes are on the crystal's structure and ground state.", "The gap in r²SCAN is typically 20 to 30% too narrow, by our tests."], "values": {"mean_charges_e": {"Be": 1.67, "S": -1.67}, "mean_basin_volumes_Å3": {"Be": 2.0, "S": 26.9}}, "structure": {"cell": {"a": 3.442, "c": 168.762}, "sites": [["Be", "3a", 0, 0, 0], ["Be", "3a", 0, 0, 0.0334], ["Be", "3a", 0, 0, 0.0668], ["Be", "3a", 0, 0, 0.1168], ["Be", "3a", 0, 0, 0.1668], ["Be", "3a", 0, 0, 0.2167], ["Be", "3a", 0, 0, 0.2667], ["Be", "3a", 0, 0, 0.3167], ["Be", "3a", 0, 0, 0.3834], ["Be", "3a", 0, 0, 0.4335], ["Be", "3a", 0, 0, 0.4834], ["Be", "3a", 0, 0, 0.5334], ["Be", "3a", 0, 0, 0.5834], ["Be", "3a", 0, 0, 0.6334], ["Be", "3a", 0, 0, 0.6834], ["Be", "3a", 0, 0, 0.7501], ["Be", "3a", 0, 0, 0.8001], ["Be", "3a", 0, 0, 0.8501], ["Be", "3a", 0, 0, 0.9001], ["Be", "3a", 0, 0, 0.95], ["S", "3a", 0, 0, 0.0125], ["S", "3a", 0, 0, 0.0459], ["S", "3a", 0, 0, 0.0793], ["S", "3a", 0, 0, 0.1293], ["S", "3a", 0, 0, 0.1793], ["S", "3a", 0, 0, 0.2292], ["S", "3a", 0, 0, 0.2792], ["S", "3a", 0, 0, 0.3292], ["S", "3a", 0, 0, 0.396], ["S", "3a", 0, 0, 0.446], ["S", "3a", 0, 0, 0.4959], ["S", "3a", 0, 0, 0.5459], ["S", "3a", 0, 0, 0.5959], ["S", "3a", 0, 0, 0.6458], ["S", "3a", 0, 0, 0.6959], ["S", "3a", 0, 0, 0.7626], ["S", "3a", 0, 0, 0.8126], ["S", "3a", 0, 0, 0.8626], ["S", "3a", 0, 0, 0.9125], ["S", "3a", 0, 0, 0.9625]], "relaxed_in": "r²SCAN", "starting_structure": "a guess, made by putting other elements into another crystal's structure, and relaxing or resizing it with learned potentials"}, "ground_state": {"method": "r²SCAN", "program": "our DFT code", "energy_above_hull_meV_per_atom": 0, "magnetic_order": "none"}, "run_times": {"this_property": ["Our DFT code, r²SCAN single point with Bader charges (40 atoms, 121 k-points): 38 s on 16 vCPUs (AMD EPYC)."]}}